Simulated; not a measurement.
{"formula": "CaTa3S6", "space_group": "P6_3/mcm", "property": "orbital make-up of the electronic states", "method": {"name": "r²SCAN, with Löwdin's projections of the states", "program": "our DFT code", "known_error": "In our tests on 61 crystals, our DFT code and VASP agreed within 0.05 eV on a centre and 1 point on a share nine times in ten, but another choice of orbitals often changes a share by 10 to 60% of itself, and typically moves a centre by 0.1 eV, or by 0.3 for an early metal's d and 0.7 for a metal's p."}, "notes": ["Our DFT code projects the states on free atoms' orbitals, made orthogonal by Löwdin's method, and our own script averages over energy, so counts and shares are approximate.", "A shell's centre is the mean energy of the middle 80% of its filled states, over all its element's atoms, and its marks are the means around their 10% and 90% points. Its count includes its share of the bonds, so a formally empty shell has one too.", "Energies are from the Fermi level, and states are counted down to −17 eV. A shell may have gaps between its marks, so its centre is a mean and needn't be a level. Weight in a distant band can pull a mark far out, and the centre too.", "Densities of states are of both spins, and are converged to about 5%, except beside narrow peaks and in dips. Those at the Fermi level are averaged over about 0.1 eV, so beside a steep edge they take in its tail.", "The rest of the states lies in shells that aren't named, such as most elements' outer s, or in no orbital, as between the atoms. Most metals' empty p shells aren't projected on, so their neighbours' counts and shares take in part of that weight.", "The empty d shell of Ca is projected on for the shares, and not for the counts.", "The d shell of Ca is wide enough to take in part of the neighbours' states, so its weight at the Fermi level can be too high.", "These states are calculated without spin–orbit coupling, which would split Ta 5d."], "structure": {"cell": {"a": 5.799, "c": 14.265}, "sites": [["Ca", "2b", 0, 0, 0], ["Ta", "2a", 0, 0, 0.25], ["Ta", "4c", "1/3", "2/3", 0.25], ["S", "12k", 0.3359, 0, 0.1412]], "relaxed_in": "r²SCAN", "starting_structure": "a guess, made by putting other elements into another crystal's structure, and relaxing or resizing it with learned potentials"}, "values": {"filled_shells": {"Ta 5d": {"electrons_per_atom": 3.9, "centre_eV": null, "lower_mark_eV": null, "upper_mark_eV": -0.3}, "S 3p": {"electrons_per_atom": 4.6, "centre_eV": -3.88, "lower_mark_eV": -5.9, "upper_mark_eV": -2.2}}, "states_at_the_fermi_level_per_eV_per_atom": 0.34, "mean_states_per_eV_per_atom_in_ranges_from_the_fermi_level": {"−1.5 to 0 eV": 0.33, "−0.3 to 0 eV": 0.41, "0 to 0.3 eV": 0.25, "0 to 1.5 eV": 0.067}, "shares_at_the_fermi_level_percent": {"Ta 5d": 75, "S 3p": 15, "Ca 3d": 3, "the rest": 7}, "states_at_the_fermi_level_per_eV_per_atom_of_its_element": {"Ca 3d": 0.11, "Ta 5d": 0.84, "S 3p": 0.085}}, "ground_state": {"method": "r²SCAN", "program": "our DFT code", "energy_above_hull_meV_per_atom": 0, "magnetic_order": "none"}, "notes_on_the_results": {"notes": ["Part of Ta 5d lies far down, among the s bands, which pull its lower mark down to −9.6 eV, and can pull its centre too, which comes out at −3.20 eV, so neither is given as a value.", "Within 1.5 eV of the Fermi level the density of states, per eV and atom and averaged over about 0.1 eV, is highest (0.81) at −0.55 eV. It stays above half of that from −0.83 to −0.12 eV. Within 1.5 eV of the Fermi level it is lowest (0.000) at +1.25 eV."]}, "run_times": {"this_property": ["Our DFT code, r²SCAN single point with density of states, 2 runs (20 atoms, 147 k-points, 845-point k-mesh for the density of states): 20 to 22 s each on 16 vCPUs (AMD EPYC).", "Of these, the runs added for the analysis of the shells (methods run: r²SCAN) used 5.9 vCPU-minutes.", "Of these, the runs added for the analysis of the Fermi level (methods run: r²SCAN) used 5.3 vCPU-minutes.", "A calculation may also rest on runs that weren't added for it."]}}